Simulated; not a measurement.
{"material": "Fd-3m MgCu₂(110) on R-3m NaHF₂(01-12)", "family": "metals on semiconductors and insulators", "design": {"substrate": "NaHF2", "film": "MgCu2", "fit": 1}, "method": "One abrupt interface between two stoichiometric slabs in vacuum, at 0 K, with the film strained to the substrate. Indices are on the axes of each space group's standard setting. Each crystal was relaxed beforehand in r²SCAN+rVV10 in VASP. The learned potential PET-MAD ranked its faces and endings, and with D3 chose the arrangement, and but for magnetic metals and some other magnets set the film's thinning and inner displacements and each slab's far face, which DFT holds as they are. r²SCAN+rVV10 in our DFT code (PAW, 480 eV, dipole correction) relaxed up to 6 Å on each side of the interface, and the same atoms of each slab alone, for up to three pairs of endings. The values are those of the pair with the highest work of separation less the cost of its two cuts, which is the potential's less what the bare slabs gain in DFT. Band edges are those of the unstrained bulk crystals in HSE06, plus any spin–orbit shift from r²SCAN in VASP, lined up by the atoms' potentials in each slab's middle, and followed to the interface along any field there.", "check_against_measurements": {"summary": "The barriers were compared with published measurements on 249 pairs, whatever face was measured and with a pair's two barriers related by its measured gap, and were 0.45 eV off for electrons and 0.53 for holes (root mean square), with the largest misses on wide gaps. Their differences between two substrates under one metal beat predicting none, though for electrons only narrowly without the gaps of over 5 eV, but those between two metals on one substrate didn't: they were 0.44 eV off against 0.38, though 70% of those measured at 0.2 eV or more had the right sign. The works were compared with those of 62 pairs, mostly from liquid drops on ceramics or glass and then raised by 28% (the median by which the solid metals' calculated surface energies exceed their liquids' measured surface tensions), and were 0.76 J/m² too high on average, most of all on nitrides, SiC and diamond, and their differences were worse than predicting none (1.04 against 0.54 J/m²). The dipole is unchecked. Where two metals' barriers were calculated to differ by 0.65 eV or more, the measured difference was typically a third of that, so a ranking of metals is the calculation's, and may not hold in real contacts. The 25 electron barriers that were calculated at 0.6 eV or less, with 1.5 eV or more for holes, were 0.5 eV too low on average. About a fifth of the library was added after this comparison: most of its magnets, ordered alloys and semimetals, every crystal of over 24 atoms, and those with Pr, Nd or a noble gas. Eleven electron barriers with those metals, seven of them Cr's, were then 0.77 eV off, or 0.43 without Cr on BN, which was 2.2 eV too low. Three more were stopped unfinished.", "properties": {"electron barrier": {"bar": "missed, with an error in a change of substrate of 0.63 eV, against a bar of 0.40 and 1.31 for predicting no change", "least_change_taken_as_resolved": "0.65 eV"}, "hole barrier": {"bar": "missed, with an error in a change of substrate of 0.80 eV, against a bar of 0.40 and 1.71 for predicting no change", "least_change_taken_as_resolved": "0.8 eV"}}, "failed": {"a barrier's change between two metals on one substrate": "an error of 0.44 eV, against a bar of 0.40 and 0.38 for predicting no change", "work of separation": "an error in a change of 1.04 J/m², against a bar of 0.45 and 0.54 for predicting no change"}}, "known_limit": "Against measurements of liquid metals on crystals with a gap, this method's works of separation did worse than predicting no change. They are those of ideal, clean faces, and can be many times the measured ones, above all on diamond, SiC and nitrides. Our DFT code often warns that a k-mesh, which is shifted off Γ, lacks the crystal's symmetry. For 107 bulk crystals with that warning, the HSE06 gaps were within 0.1 eV of VASP's. Its effect on the slabs is untested.", "warnings": ["Nothing tests how far the two crystals would react in time, or whether this interface could be grown. Other faces, endings or oxygen contents can give very different values."], "substrate": {"formula": "NaHF2", "space_group": "R-3m", "lattice_lengths_A": [3.359, 3.359, 13.72], "face": "(01-12)", "cells_in_the_ending": 1, "outer_planes_before_relaxing": "F, NaH at 0.4 Å, F at 0.9 Å, F at 2.7 Å", "on_the_relaxed_bare_face": "each element's outermost atom lies at a depth of 0.0 Å for F, 0.4 Å for H and 0.5 Å for Na", "hse06_gap_eV": 9.41, "r2scan_rvv10_gap_without_spin_orbit_coupling_eV": 7.84, "spin_orbit_coupling_included": false, "bare_ionisation_energy_eV": 9.85, "bare_electron_affinity_eV": 0.44}, "film": {"formula": "MgCu2", "space_group": "Fd-3m", "lattice_lengths_A": [6.94, 6.94, 6.94], "face": "(110)", "cells_in_the_ending": 1, "outer_planes_before_relaxing": "Cu, Mg₂Cu₂ at 1.2 Å, Cu₂ at 2.5 Å (the cut goes through a plane of Cu₂, and leaves it partly filled, with Cu)", "on_the_relaxed_bare_face": "each element's outermost atom lies at a depth of 0.0 Å for Cu and 1.0 Å for Mg", "note": "The lattice lengths are the unstrained crystal's, and the bare levels the strained film's.", "bare_work_function_eV": 4.04}, "fit": "1 cell of MgCu₂(110) on 2 of NaHF₂(01-12), with [1-10] along [01-1-1], in 33.4 Å² and 86 atoms; the film is strained by +1.2% and −3.2% in the plane and +1.3% along its normal", "values": {"electron_barrier_eV": 1.76, "hole_barrier_eV": 7.65, "work_of_separation_J_per_m2": 0.47, "shortest_distance_across_A": 2.12, "interface_dipole_eV": 1.84}, "standard_errors": {"work_of_separation_J_per_m2": 0.02, "electron_barrier_eV": 0.28, "hole_barrier_eV": 0.28, "interface_dipole_eV": 0.23, "shortest_distance_across_A": 0.01}, "definitions": {"electron_barrier_eV": "The substrate's conduction edge less the Fermi level.", "hole_barrier_eV": "The Fermi level less the substrate's valence edge.", "work_of_separation_J_per_m2": "The energy to part the interface into two relaxed slabs, with the film still strained.", "shortest_distance_across_A": "The shortest distance between an atom of the substrate and one of the film.", "interface_dipole_eV": "How far joining raises the film's levels against the substrate's, from where a common vacuum level puts them.", "standard_errors": "Rough allowances for tied endings, a field in a slab, charge in r²SCAN's bands or a semimetal's gap on the k-mesh. They aren't statistical, and leave out the method's own error."}, "search": ["the learned potential PET-MAD, with D3's dispersion, relaxed 30 placings of 3 pairs of endings, and has a work of separation of 0.73 J/m² for this one", "NaHF₂ ends, before relaxing and in one cell of its face, in F, NaH at 0.4 Å, F at 0.9 Å, F at 2.7 Å", "MgCu₂ ends, before relaxing and in one cell of its face, in Cu, Mg₂Cu₂ at 1.2 Å, Cu₂ at 2.5 Å (the cut goes through a plane of Cu₂, and leaves it partly filled, with Cu)"], "other_endings": ["in the same DFT with MgCu₂ ending in Mg₂Cu₂, Cu₂ at 1.2 Å, Mg₂Cu₂ at 2.5 Å, which ranks 0.03 J/m² behind: electron barrier 2.59 eV, hole barrier 6.82 eV, dipole +0.95 eV and work of separation 0.43 J/m², with a bare work function of 3.97 eV for MgCu₂ and Mg–F nearest across (its joined cell's furthest atom, of F, moved 0.49 Å)", "in the same DFT with MgCu₂ ending in Cu₂, Mg₂Cu₂ at 1.2 Å, Cu₂ at 2.5 Å, which ranks 0.05 J/m² behind: electron barrier 2.31 eV, hole barrier 7.10 eV, dipole +1.38 eV and work of separation 0.42 J/m², with a bare work function of 4.12 eV for MgCu₂ and Cu–F nearest across (its joined cell's furthest atom, of F, moved 0.97 Å)", "another pair of endings ties with the first, in this ranking or in the potential's alone, so its values could have come first"], "bonding": "shortest distance across 2.12 Å (Mg–F, the film's atom first); contacts within 1.17 times their covalent radii and 0.7 Å of both atoms' shortest: Mg–F 3.0 per nm² at 2.12 Å, Cu–F 3.0 per nm² at 2.13 Å, Cu–Na 3.0 per nm² at 3.13 Å, Mg–Na 3.0 per nm² at 3.52 Å", "structure": {"cell_A": [[0.0, 4.968, 0.0], [-6.718, 0.0, 0.0], [0.0, 0.0, 44.8]], "symbols": "F Na H F F Na H F F Na H F F Na H F F Na H F F Na H F F Na H F F Na H F F Na H F F Na H F F Na H F F Na H F F Na H F F Na H F Cu Mg Mg Cu Cu Cu Cu Mg Mg Cu Cu Cu Cu Mg Mg Cu Cu Cu Cu Mg Mg Cu Cu Cu Cu Mg Mg Cu Cu Cu", "substrate_atoms": 56, "positions_from_the_learned_potential_A": [[-1.68, 1.58, 7.09], [-0.0, 2.96, 7.53], [-1.68, 0.56, 7.45], [-1.68, 4.42, 7.86], [-0.0, 2.78, 9.77], [-1.68, 4.23, 10.17], [-0.0, 1.74, 10.21], [-0.0, 0.69, 10.64], [-1.68, 3.95, 12.45], [-0.0, 0.42, 12.89], [-1.68, 2.91, 12.89], [-1.68, 1.86, 13.34], [-0.0, 0.12, 15.13], [-1.68, 1.56, 15.57], [-0.0, 4.04, 15.57], [-3.36, 3.0, 16.02], [-1.68, 1.26, 17.81], [-0.0, 2.7, 18.25], [-1.68, 0.21, 18.25], [-1.68, 4.13, 18.69], [-0.03, 2.49, 20.58], [-1.73, 4.01, 20.9], [-6.71, 1.46, 20.95], [-3.47, 0.39, 21.63], [-1.65, 3.71, 23.16], [-3.33, 0.07, 23.94], [-1.63, 2.69, 23.42], [-1.58, 1.52, 23.74], [-5.04, 1.58, 7.09], [-3.36, 2.96, 7.53], [-5.04, 0.56, 7.45], [-5.04, 4.42, 7.86], [-3.36, 2.78, 9.77], [-5.04, 4.23, 10.17], [-3.36, 1.74, 10.21], [-3.36, 0.69, 10.64], [-5.04, 3.95, 12.45], [-3.36, 0.42, 12.89], [-5.04, 2.91, 12.89], [-5.04, 1.86, 13.34], [-3.36, 0.12, 15.13], [-5.04, 1.56, 15.57], [-3.36, 4.04, 15.57], [-6.72, 3.0, 16.02], [-5.04, 1.26, 17.81], [-3.36, 2.7, 18.25], [-5.04, 0.21, 18.25], [-5.04, 4.13, 18.69], [-3.34, 2.42, 20.6], [-5.01, 3.89, 20.91], [-3.4, 1.42, 21.11], [-6.66, 0.36, 21.36], [-4.99, 3.48, 23.37], [-6.61, 0.1, 23.53], [-5.03, 2.6, 23.92], [-5.1, 1.49, 24.55], [-1.2, 1.67, 37.71], [-5.45, 1.68, 36.63], [-0.52, 4.16, 36.67], [-3.0, 0.43, 36.59], [-3.0, 2.92, 36.59], [-4.71, 4.16, 35.5], [-1.31, 1.68, 35.38], [-2.16, 4.16, 34.16], [-3.83, 1.68, 34.16], [-6.34, 2.93, 34.18], [-6.34, 0.43, 34.18], [-1.3, 1.68, 32.95], [-4.66, 4.16, 32.97], [-5.51, 1.68, 31.73], [-0.47, 4.16, 31.73], [-2.99, 0.44, 31.73], [-2.99, 2.92, 31.73], [-4.65, 4.16, 30.48], [-1.32, 1.68, 30.48], [-2.18, 4.16, 29.35], [-3.87, 1.68, 29.26], [-6.34, 2.93, 29.3], [-6.34, 0.43, 29.29], [-1.23, 1.69, 28.03], [-4.77, 4.15, 27.9], [-5.39, 1.65, 26.59], [-0.55, 4.14, 26.9], [-2.98, 0.42, 26.99], [-2.99, 2.94, 26.93], [-1.3, 1.67, 25.73]], "relaxed_positions_A": [[-1.68, 1.58, 7.09], [-0.0, 2.96, 7.53], [-1.68, 0.56, 7.45], [-1.68, 4.42, 7.86], [-0.0, 2.78, 9.77], [-1.68, 4.23, 10.17], [-0.0, 1.74, 10.21], [-0.0, 0.69, 10.64], [-1.68, 3.95, 12.45], [0.0, 0.42, 12.89], [-1.68, 2.91, 12.89], [-1.68, 1.86, 13.34], [0.0, 0.12, 15.13], [-1.68, 1.56, 15.57], [0.0, 4.04, 15.57], [-3.36, 3.0, 16.02], [-1.68, 1.26, 17.81], [0.0, 2.7, 18.25], [-1.68, 0.21, 18.25], [-1.68, 4.13, 18.69], [-0.02, 2.44, 20.52], [-1.71, 3.95, 20.92], [-6.7, 1.4, 20.94], [-3.44, 0.37, 21.54], [-1.67, 3.67, 23.11], [-3.33, 0.02, 23.94], [-1.65, 2.62, 23.39], [-1.62, 1.48, 23.7], [-5.04, 1.58, 7.09], [-3.36, 2.96, 7.53], [-5.04, 0.56, 7.45], [-5.04, 4.42, 7.86], [-3.36, 2.78, 9.77], [-5.04, 4.23, 10.17], [-3.36, 1.74, 10.21], [-3.36, 0.69, 10.64], [-5.04, 3.95, 12.45], [-3.36, 0.42, 12.89], [-5.04, 2.91, 12.89], [-5.04, 1.86, 13.34], [-3.36, 0.12, 15.13], [-5.04, 1.56, 15.57], [-3.36, 4.04, 15.57], [-6.72, 3.0, 16.02], [-5.04, 1.26, 17.81], [-3.36, 2.7, 18.25], [-5.04, 0.21, 18.25], [-5.04, 4.13, 18.69], [-3.33, 2.41, 20.52], [-5.01, 3.83, 20.95], [-3.39, 1.37, 21.05], [-6.65, 0.34, 21.36], [-4.99, 3.49, 23.26], [-6.65, 0.05, 23.59], [-5.02, 2.58, 23.8], [-5.08, 1.51, 24.43], [-1.2, 1.69, 37.81], [-5.45, 1.69, 36.73], [-0.53, 4.17, 36.77], [-3.0, 0.45, 36.69], [-3.0, 2.94, 36.69], [-4.72, 4.18, 35.6], [-1.31, 1.69, 35.48], [-2.17, 4.17, 34.26], [-3.83, 1.69, 34.26], [-6.34, 2.94, 34.29], [-6.34, 0.44, 34.29], [-1.3, 1.69, 33.05], [-4.67, 4.18, 33.07], [-5.51, 1.69, 31.84], [-0.47, 4.18, 31.84], [-2.99, 0.45, 31.84], [-2.99, 2.93, 31.84], [-4.66, 4.18, 30.55], [-1.33, 1.69, 30.57], [-2.17, 4.17, 29.4], [-3.88, 1.69, 29.31], [-6.35, 2.94, 29.38], [-6.35, 0.45, 29.37], [-1.25, 1.7, 28.1], [-4.77, 4.17, 27.98], [-5.35, 1.67, 26.52], [-0.54, 4.16, 26.95], [-2.99, 0.42, 27.02], [-3.0, 2.97, 26.98], [-1.3, 1.68, 25.79]], "largest_force_eV_per_A": 0.048}, "run_times": ["structure search with the learned potential PET-MAD and D3 (86 atoms): 276 s on 16 vCPUs (AMD EPYC).", "r²SCAN+rVV10 potentials and edges of a bulk crystal in our DFT code (4 atoms): 4 s on 16 vCPUs (AMD EPYC).", "HSE06 band edges of a bulk crystal in our DFT code (4 atoms): 9 s on 16 vCPUs (Intel Xeon).", "r²SCAN+rVV10 relaxation of a slab in our DFT code, 7 runs (30 to 86 atoms): 50 to 334 s each on 16 vCPUs (AMD EPYC).", "r²SCAN+rVV10 single point of a slab in our DFT code, 7 runs (30 to 86 atoms): 39 to 278 s each on 16 vCPUs (AMD EPYC, Intel Xeon)."]}